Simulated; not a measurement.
{"material": "P4₂/mnm GeO₂(110) on I-42d CdSiAs₂(101)", "family": "junctions of semiconductors and insulators", "design": {"substrate": "CdSiAs2", "film": "GeO2", "fit": 1}, "method": "One abrupt interface between two stoichiometric slabs in vacuum, at 0 K, with the film strained to the substrate. Indices are on the axes of each space group's standard setting. Each crystal was relaxed beforehand in r²SCAN+rVV10 in VASP. The learned potential PET-MAD ranked its faces and endings, and with D3 chose the arrangement, and but for magnetic metals and some other magnets set the film's thinning and inner displacements and each slab's far face, which DFT holds as they are. r²SCAN+rVV10 in our DFT code (PAW, 480 eV, dipole correction) relaxed up to 6 Å on each side of the interface, and the same atoms of each slab alone, for up to three pairs of endings. The values are those of the pair with the highest work of separation less the cost of its two cuts, which is the potential's less what the bare slabs gain in DFT. Band edges are those of the unstrained bulk crystals in HSE06, plus any spin–orbit shift from r²SCAN in VASP, lined up by the atoms' potentials in each slab's middle, and followed to the interface along any field there.", "check_against_measurements": {"summary": "The valence offsets were compared with published measurements on 103 pairs, whatever face was measured, and the conduction offsets on 40, many of them derived from measured gaps. They were 0.91 and 0.93 eV off (root mean square). Half of the valence offsets were within 0.38 eV, but 19 missed by over 1 eV, and the worst by 3.9 eV. Sorted afterwards, those with a face that is said to be made neutral by a partly filled plane, or with a warning of a field, did no better than predicting no change, and those with a gap of over 6 eV were about 1.2 eV off. The work and the dipole are unchecked. About a fifth of the library was added after this comparison: most of its magnets, ordered alloys and semimetals, every crystal of over 24 atoms, and those with Pr, Nd or a noble gas.", "properties": {"valence offset": {"bar": "missed, with a mean error in a change of 0.92 eV, against a bar of 0.35 and 1.76 for predicting no change", "least_change_taken_as_resolved": "0.95 eV"}, "conduction offset": {"bar": "missed, with a mean error in a change of 0.70 eV, against a bar of 0.35 and 1.42 for predicting no change", "least_change_taken_as_resolved": "0.95 eV"}}}, "known_limit": "Our DFT code often warns that a k-mesh, which is shifted off Γ, lacks the crystal's symmetry. For 107 bulk crystals with that warning, the HSE06 gaps were within 0.1 eV of VASP's. Its effect on the slabs is untested.", "warnings": ["Nothing tests how far the two crystals would react in time, or whether this interface could be grown. Other faces, endings or oxygen contents can give very different values."], "caution": "Some of these results are doubtful; see the notes after them.", "substrate": {"formula": "CdSiAs2", "space_group": "I-42d", "lattice_lengths_A": [5.9, 5.9, 10.918], "face": "(101)", "cells_in_the_ending": 2, "outer_planes_before_relaxing": "Cd, As at 0.6 Å, Cd at 1.3 Å, As₂ at 2.2 Å", "on_the_relaxed_bare_face": "each element's outermost atom lies at a depth of 0.0 Å for As, 0.5 Å for Cd and 2.1 Å for Si", "hse06_gap_eV": 1.45, "r2scan_rvv10_gap_without_spin_orbit_coupling_eV": 1.13, "spin_orbit_coupling_included": true, "bare_ionisation_energy_eV": 5.1, "bare_electron_affinity_eV": 3.65}, "film": {"formula": "GeO2", "space_group": "P4_2/mnm", "lattice_lengths_A": [4.4, 4.4, 2.875], "face": "(110)", "cells_in_the_ending": 1, "outer_planes_before_relaxing": "O, Ge₂O₂ at 1.2 Å, O at 2.4 Å", "on_the_relaxed_bare_face": "each element's outermost atom lies at a depth of 0.0 Å for O and 1.0 Å for Ge", "note": "The lattice lengths are the unstrained crystal's, and the bare levels the strained film's.", "hse06_gap_eV": 3.75, "r2scan_rvv10_gap_without_spin_orbit_coupling_eV": 2.51, "spin_orbit_coupling_included": true, "bare_ionisation_energy_eV": 9.26, "bare_electron_affinity_eV": 5.51}, "fit": "4 cells of GeO₂(110) on 2 of CdSiAs₂(101), with [001] along [010], in 73.2 Å² and 224 atoms; the film is strained by +2.6% and −0.3% in the plane and −0.6% along its normal", "values": {"valence_offset_eV": -3.18, "conduction_offset_eV": -0.88, "work_of_separation_J_per_m2": 0.69, "shortest_distance_across_A": 2.29, "interface_dipole_eV": 0.99, "alignment": "staggered (type II), with the lower conduction edge in GeO₂ and the higher valence edge in CdSiAs₂"}, "standard_errors": {}, "definitions": {"valence_offset_eV": "The film's valence edge less the substrate's.", "conduction_offset_eV": "The film's conduction edge less the substrate's.", "work_of_separation_J_per_m2": "The energy to part the interface into two relaxed slabs, with the film still strained.", "shortest_distance_across_A": "The shortest distance between an atom of the substrate and one of the film.", "interface_dipole_eV": "How far joining raises the film's levels against the substrate's, from where a common vacuum level puts them."}, "search": ["the learned potential PET-MAD, with D3's dispersion, relaxed 32 placings, and has a work of separation of 0.71 J/m² for this one", "CdSiAs₂(101) is made neutral by a partly filled outer plane, and ends, before relaxing and in 2 cells of its face, in Cd, As at 0.6 Å, Cd at 1.3 Å, As₂ at 2.2 Å", "GeO₂ ends, before relaxing and in one cell of its face, in O, Ge₂O₂ at 1.2 Å, O at 2.4 Å"], "other_endings": [], "bonding": "shortest distance across 2.29 Å (O–Cd, the film's atom first); contacts within 1.17 times their covalent radii and 0.7 Å of both atoms' shortest: O–Cd 2.7 per nm² at 2.29–2.30 Å, Ge–As 1.4 per nm² at 2.54 Å", "structure": {"cell_A": [[5.9, 0.0, 0.0], [0.0, 12.41, 0.0], [0.0, 0.0, 60.48]], "symbols": "Cd As Cd As As Si Si As As Si Si As As Cd Cd As As Cd Cd As As Si Si As As Si Si As As Cd Cd As As Cd Cd As As Si Si As As Si Si As As Cd Cd As As Cd Cd As As Si Si As As Si Si As As Cd Cd As As Cd Cd As As Si Si As As Si Si As As Cd As Cd O Ge Ge O O O O Ge Ge O O O O Ge Ge O O O O Ge Ge O O O O Ge Ge O O O O Ge Ge O O O O Ge Ge O O O O Ge Ge O O O O Ge Ge O O O O Ge Ge O O O O Ge Ge O O O O Ge Ge O O O O Ge Ge O O O O Ge Ge O O O O Ge Ge O O O O Ge Ge O O O O Ge Ge O O O O Ge Ge O O O O Ge Ge O O O O Ge Ge O O O O Ge Ge O O O O Ge Ge O O O O Ge Ge O O O O Ge Ge O O O", "substrate_atoms": 80, "positions_from_the_learned_potential_A": [[2.83, 5.12, 8.04], [0.9, 6.64, 7.56], [2.5, 8.33, 8.84], [1.25, 10.63, 9.13], [4.67, 3.94, 9.28], [2.62, 12.16, 10.21], [0.03, 5.95, 9.63], [4.63, 7.86, 10.33], [1.67, 1.82, 10.05], [5.86, 9.78, 10.93], [3.01, 3.57, 10.97], [4.48, 11.65, 11.45], [1.49, 5.36, 11.43], [0.1, 1.31, 12.18], [2.93, 7.39, 12.29], [1.22, 9.31, 12.89], [4.2, 3.09, 12.93], [2.95, 11.2, 13.55], [0.0, 4.99, 13.55], [1.48, 0.8, 14.41], [4.42, 7.01, 14.41], [2.95, 2.59, 14.85], [0.0, 8.8, 14.85], [4.66, 10.7, 15.5], [1.71, 4.5, 15.5], [0.0, 0.19, 16.15], [2.95, 6.4, 16.15], [4.42, 1.98, 16.59], [1.48, 8.19, 16.59], [0.0, 4.0, 17.45], [2.95, 10.2, 17.45], [1.24, 12.1, 18.09], [4.19, 5.9, 18.09], [2.95, 1.59, 18.74], [0.0, 7.8, 18.74], [1.48, 3.61, 19.6], [4.42, 9.81, 19.6], [2.95, 5.4, 20.04], [0.0, 11.6, 20.04], [4.66, 1.09, 20.69], [1.71, 7.3, 20.69], [0.0, 3.0, 21.34], [2.95, 9.2, 21.34], [4.42, 4.79, 21.78], [1.48, 10.99, 21.78], [0.0, 6.8, 22.64], [2.95, 0.6, 22.64], [1.24, 2.5, 23.29], [4.19, 8.7, 23.29], [2.95, 4.4, 23.93], [0.0, 10.6, 23.93], [1.48, 6.41, 24.79], [4.42, 0.21, 24.79], [2.95, 8.2, 25.23], [0.0, 2.0, 25.23], [4.66, 3.9, 25.88], [1.71, 10.1, 25.88], [0.0, 5.8, 26.53], [2.95, 12.01, 26.53], [4.42, 7.59, 26.97], [1.48, 1.38, 26.97], [0.0, 9.61, 27.83], [2.95, 3.4, 27.83], [1.25, 5.31, 28.41], [4.18, 11.51, 28.5], [3.0, 7.1, 29.22], [0.03, 0.99, 29.17], [1.56, 9.2, 29.94], [4.42, 3.0, 29.94], [2.96, 11.07, 30.5], [0.04, 4.79, 30.33], [4.66, 6.59, 31.27], [1.67, 0.52, 31.18], [5.62, 8.7, 31.21], [2.9, 2.51, 31.73], [4.26, 10.22, 32.3], [1.68, 4.52, 31.95], [5.69, 12.39, 33.03], [4.31, 2.24, 33.58], [5.3, 4.64, 33.39], [0.8, 2.46, 52.92], [0.8, 11.77, 51.55], [2.27, 2.46, 51.86], [2.28, 0.5, 51.85], [2.28, 10.62, 51.84], [0.8, 2.46, 50.49], [0.8, 11.77, 49.77], [0.8, 2.46, 48.64], [2.28, 11.77, 48.53], [2.28, 9.89, 48.58], [2.28, 1.24, 48.58], [0.8, 11.77, 47.39], [0.8, 2.46, 46.7], [0.8, 11.77, 45.5], [2.28, 2.46, 45.5], [2.28, 0.56, 45.5], [2.28, 10.57, 45.5], [0.8, 2.46, 44.3], [0.8, 11.77, 43.61], [0.8, 2.46, 42.41], [2.28, 11.77, 42.41], [2.28, 9.87, 42.41], [2.28, 1.26, 42.41], [0.8, 11.77, 41.21], [0.8, 2.46, 40.52], [0.81, 11.76, 39.3], [2.3, 2.46, 39.35], [2.28, 0.56, 39.3], [2.27, 10.54, 39.33], [0.82, 2.48, 38.19], [0.81, 11.68, 37.4], [0.8, 2.46, 36.43], [2.26, 11.78, 36.08], [2.27, 9.81, 36.02], [2.2, 1.27, 36.15], [0.74, 11.75, 34.97], [0.8, 8.67, 52.92], [0.8, 5.56, 51.55], [2.27, 8.66, 51.86], [2.28, 6.71, 51.85], [2.28, 4.41, 51.84], [0.8, 8.66, 50.49], [0.8, 5.56, 49.77], [0.8, 8.66, 48.64], [2.28, 5.56, 48.53], [2.28, 3.68, 48.58], [2.28, 7.44, 48.58], [0.8, 5.56, 47.39], [0.8, 8.67, 46.7], [0.8, 5.56, 45.5], [2.28, 8.67, 45.5], [2.28, 6.77, 45.5], [2.28, 4.36, 45.5], [0.8, 8.66, 44.3], [0.8, 5.56, 43.61], [0.8, 8.67, 42.41], [2.28, 5.56, 42.41], [2.28, 3.66, 42.41], [2.28, 7.46, 42.41], [0.8, 5.56, 41.21], [0.8, 8.67, 40.52], [0.81, 5.57, 39.32], [2.28, 8.67, 39.39], [2.28, 6.8, 39.32], [2.28, 4.36, 39.32], [0.81, 8.67, 38.13], [0.82, 5.61, 37.43], [0.8, 8.66, 36.36], [2.27, 5.53, 36.05], [2.22, 3.63, 36.07], [2.28, 7.5, 36.04], [0.73, 5.61, 35.01], [3.75, 2.46, 52.92], [3.75, 11.77, 51.55], [5.22, 2.46, 51.86], [5.23, 0.5, 51.85], [5.23, 10.62, 51.84], [3.75, 2.46, 50.49], [3.75, 11.77, 49.77], [3.75, 2.46, 48.64], [5.23, 11.77, 48.53], [5.23, 9.89, 48.58], [5.23, 1.24, 48.58], [3.75, 11.77, 47.39], [3.75, 2.46, 46.7], [3.75, 11.77, 45.5], [5.23, 2.46, 45.5], [5.23, 0.56, 45.5], [5.23, 10.57, 45.5], [3.75, 2.46, 44.3], [3.75, 11.77, 43.61], [3.75, 2.46, 42.41], [5.23, 11.77, 42.41], [5.23, 9.87, 42.41], [5.23, 1.26, 42.41], [3.75, 11.77, 41.21], [3.75, 2.46, 40.52], [3.75, 11.77, 39.3], [5.21, 2.46, 39.34], [5.23, 0.56, 39.29], [5.23, 10.54, 39.32], [3.74, 2.47, 38.06], [3.74, 11.71, 37.43], [3.75, 2.42, 36.09], [5.21, 11.77, 36.17], [5.21, 9.81, 36.04], [5.3, 1.27, 36.23], [3.76, 11.82, 35.03], [3.75, 8.67, 52.92], [3.75, 5.56, 51.55], [5.22, 8.66, 51.86], [5.23, 6.71, 51.85], [5.23, 4.41, 51.84], [3.75, 8.66, 50.49], [3.75, 5.56, 49.77], [3.75, 8.66, 48.64], [5.23, 5.56, 48.53], [5.23, 3.68, 48.58], [5.23, 7.44, 48.58], [3.75, 5.56, 47.39], [3.75, 8.67, 46.7], [3.75, 5.56, 45.5], [5.23, 8.67, 45.5], [5.23, 6.77, 45.5], [5.23, 4.36, 45.5], [3.75, 8.66, 44.3], [3.75, 5.56, 43.61], [3.75, 8.67, 42.41], [5.23, 5.56, 42.41], [5.23, 3.66, 42.41], [5.23, 7.46, 42.41], [3.75, 5.56, 41.21], [3.75, 8.67, 40.52], [3.75, 5.57, 39.31], [5.23, 8.67, 39.39], [5.23, 6.79, 39.31], [5.23, 4.36, 39.3], [3.74, 8.67, 38.13], [3.74, 5.59, 37.42], [3.74, 8.67, 36.36], [5.23, 5.57, 36.24], [5.3, 3.64, 36.18], [5.22, 7.51, 36.09], [3.82, 5.52, 35.0]], "relaxed_positions_A": [[2.83, 5.12, 8.04], [0.9, 6.64, 7.56], [2.5, 8.33, 8.84], [1.25, 10.63, 9.13], [4.67, 3.94, 9.28], [2.62, 12.16, 10.21], [0.03, 5.95, 9.63], [4.63, 7.86, 10.33], [1.67, 1.82, 10.05], [5.86, 9.78, 10.93], [3.01, 3.57, 10.97], [4.48, 11.65, 11.45], [1.49, 5.36, 11.43], [0.1, 1.31, 12.18], [2.93, 7.39, 12.29], [1.22, 9.31, 12.89], [4.2, 3.09, 12.93], [2.95, 11.2, 13.55], [0.0, 4.99, 13.55], [1.48, 0.8, 14.41], [4.42, 7.01, 14.41], [2.95, 2.59, 14.85], [0.0, 8.8, 14.85], [4.66, 10.7, 15.5], [1.71, 4.5, 15.5], [0.0, 0.19, 16.15], [2.95, 6.4, 16.15], [4.42, 1.98, 16.59], [1.48, 8.19, 16.59], [0.0, 4.0, 17.45], [2.95, 10.2, 17.45], [1.24, 12.1, 18.09], [4.19, 5.9, 18.09], [2.95, 1.59, 18.74], [0.0, 7.8, 18.74], [1.48, 3.61, 19.6], [4.42, 9.81, 19.6], [2.95, 5.4, 20.04], [0.0, 11.6, 20.04], [4.66, 1.09, 20.69], [1.71, 7.3, 20.69], [0.0, 3.0, 21.34], [2.95, 9.2, 21.34], [4.42, 4.79, 21.78], [1.48, 10.99, 21.78], [0.0, 6.8, 22.64], [2.95, 0.6, 22.64], [1.24, 2.5, 23.29], [4.19, 8.7, 23.29], [2.95, 4.4, 23.93], [0.0, 10.6, 23.93], [1.48, 6.41, 24.79], [4.42, 0.21, 24.79], [2.95, 8.2, 25.23], [0.0, 2.0, 25.23], [4.66, 3.9, 25.88], [1.71, 10.1, 25.88], [0.0, 5.8, 26.53], [2.95, 12.01, 26.53], [4.42, 7.59, 26.97], [1.48, 1.38, 26.97], [0.0, 9.61, 27.83], [2.95, 3.4, 27.83], [1.27, 5.33, 28.4], [4.19, 11.52, 28.51], [3.02, 7.12, 29.2], [0.05, 0.99, 29.16], [1.59, 9.22, 29.96], [4.46, 3.01, 29.95], [2.97, 11.09, 30.5], [0.06, 4.83, 30.32], [4.66, 6.61, 31.27], [1.68, 0.54, 31.18], [5.62, 8.72, 31.15], [2.89, 2.55, 31.69], [4.26, 10.22, 32.3], [1.78, 4.61, 31.89], [5.69, 12.38, 32.98], [4.29, 2.24, 33.56], [5.48, 4.53, 33.35], [0.77, 2.46, 52.92], [0.77, 11.76, 51.56], [2.25, 2.45, 51.87], [2.25, 0.5, 51.85], [2.25, 10.61, 51.84], [0.78, 2.45, 50.5], [0.77, 11.76, 49.77], [0.77, 2.45, 48.64], [2.25, 11.76, 48.54], [2.25, 9.88, 48.59], [2.25, 1.23, 48.59], [0.78, 11.76, 47.39], [0.78, 2.46, 46.71], [0.77, 11.76, 45.51], [2.25, 2.46, 45.51], [2.25, 0.56, 45.51], [2.25, 10.56, 45.5], [0.78, 2.45, 44.3], [0.78, 11.76, 43.62], [0.77, 2.46, 42.41], [2.25, 11.76, 42.41], [2.25, 9.86, 42.42], [2.25, 1.25, 42.41], [0.78, 11.76, 41.21], [0.78, 2.46, 40.53], [0.77, 11.76, 39.29], [2.28, 2.46, 39.35], [2.25, 0.56, 39.32], [2.24, 10.53, 39.35], [0.79, 2.47, 38.2], [0.78, 11.68, 37.41], [0.77, 2.45, 36.43], [2.22, 11.78, 36.06], [2.24, 9.81, 36.05], [2.16, 1.27, 36.15], [0.71, 11.75, 34.98], [0.77, 8.66, 52.92], [0.77, 5.56, 51.56], [2.25, 8.66, 51.87], [2.25, 6.7, 51.85], [2.25, 4.41, 51.84], [0.78, 8.66, 50.5], [0.77, 5.56, 49.77], [0.77, 8.66, 48.64], [2.25, 5.56, 48.54], [2.25, 3.68, 48.59], [2.25, 7.44, 48.59], [0.78, 5.56, 47.39], [0.78, 8.66, 46.71], [0.77, 5.56, 45.51], [2.25, 8.66, 45.51], [2.25, 6.76, 45.51], [2.25, 4.35, 45.5], [0.78, 8.66, 44.3], [0.78, 5.56, 43.62], [0.77, 8.66, 42.41], [2.25, 5.56, 42.41], [2.25, 3.66, 42.42], [2.25, 7.46, 42.41], [0.78, 5.56, 41.21], [0.78, 8.66, 40.53], [0.78, 5.55, 39.31], [2.25, 8.66, 39.38], [2.25, 6.78, 39.35], [2.25, 4.35, 39.33], [0.78, 8.65, 38.14], [0.79, 5.61, 37.44], [0.77, 8.66, 36.36], [2.25, 5.53, 36.05], [2.18, 3.63, 36.09], [2.25, 7.49, 36.05], [0.71, 5.61, 35.02], [3.72, 2.46, 52.92], [3.72, 11.76, 51.56], [5.2, 2.45, 51.87], [5.2, 0.5, 51.85], [5.2, 10.61, 51.84], [3.73, 2.45, 50.5], [3.72, 11.76, 49.77], [3.72, 2.45, 48.64], [5.2, 11.76, 48.54], [5.2, 9.88, 48.59], [5.2, 1.23, 48.59], [3.73, 11.76, 47.39], [3.72, 2.46, 46.71], [3.72, 11.76, 45.51], [5.2, 2.46, 45.51], [5.2, 0.56, 45.51], [5.2, 10.56, 45.5], [3.73, 2.45, 44.3], [3.72, 11.76, 43.62], [3.72, 2.46, 42.41], [5.2, 11.76, 42.41], [5.2, 9.86, 42.42], [5.2, 1.25, 42.41], [3.73, 11.76, 41.21], [3.72, 2.46, 40.53], [3.72, 11.76, 39.29], [5.17, 2.45, 39.34], [5.2, 0.55, 39.31], [5.2, 10.53, 39.34], [3.71, 2.46, 38.08], [3.71, 11.71, 37.44], [3.72, 2.42, 36.04], [5.17, 11.77, 36.17], [5.19, 9.82, 36.07], [5.27, 1.26, 36.26], [3.72, 11.82, 35.04], [3.72, 8.66, 52.92], [3.72, 5.56, 51.56], [5.2, 8.66, 51.87], [5.2, 6.7, 51.85], [5.2, 4.41, 51.84], [3.73, 8.66, 50.5], [3.72, 5.56, 49.77], [3.72, 8.66, 48.64], [5.2, 5.56, 48.54], [5.2, 3.68, 48.59], [5.2, 7.44, 48.59], [3.73, 5.56, 47.39], [3.72, 8.66, 46.71], [3.72, 5.56, 45.51], [5.2, 8.66, 45.51], [5.2, 6.76, 45.51], [5.2, 4.35, 45.5], [3.73, 8.66, 44.3], [3.72, 5.56, 43.62], [3.72, 8.66, 42.41], [5.2, 5.56, 42.41], [5.2, 3.66, 42.42], [5.2, 7.46, 42.41], [3.73, 5.56, 41.21], [3.72, 8.66, 40.53], [3.72, 5.55, 39.3], [5.2, 8.66, 39.38], [5.19, 6.78, 39.34], [5.2, 4.35, 39.32], [3.71, 8.67, 38.14], [3.71, 5.6, 37.43], [3.72, 8.67, 36.35], [5.19, 5.56, 36.22], [5.26, 3.64, 36.21], [5.19, 7.51, 36.1], [3.78, 5.52, 35.02]], "largest_force_eV_per_A": 0.236}, "notes_on_the_results": {"warnings": ["CdSiAs₂'s bare levels, and so the dipole, are those of its partly filled plane, and may be far from a real surface's. So may the line-up, where the crystals hardly bond.", "The joined cell has rearranged, moving an atom of Cd in CdSiAs₂ by 1.3 Å, and another search could end elsewhere."]}, "run_times": ["structure search with the learned potential PET-MAD and D3 (224 atoms): 603 s on 16 vCPUs (Intel Xeon).", "r²SCAN+rVV10 potentials and edges of a bulk crystal in our DFT code, 2 runs (6 to 8 atoms): 4 to 9 s each on 16 vCPUs (AMD EPYC, Intel Xeon).", "HSE06 band edges of a bulk crystal in our DFT code, 2 runs (6 to 8 atoms): 5 to 12 s each on 16 vCPUs (AMD EPYC).", "r²SCAN+rVV10 relaxation of a slab in our DFT code, 3 runs (80 to 224 atoms): 334 to 3,046 s each on 16 vCPUs (AMD EPYC, Intel Xeon).", "r²SCAN+rVV10 single point of a slab in our DFT code, 3 runs (80 to 224 atoms): 67 to 407 s each on 16 vCPUs (AMD EPYC)."]}